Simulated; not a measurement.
{"formula": "VPd5Cu2", "space_group": "I4/mmm", "property": "Bader charges", "method": {"name": "r²SCAN, with Bader's analysis of the density", "program": "our DFT code", "known_error": "In our tests on over 100 crystals, our DFT code's and VASP's mean charges of an element differed by 0.01 e in the median, and by about 0.3 e at most, in perchlorates, where our DFT code's match a calculation with all the electrons."}, "notes": ["A Bader charge is not an oxidation state: in a salt it's usually smaller, and in an alloy it also counts how the atoms share the space.", "Our own script averages the atoms' charges, and gives any maximum of the density on a bond between two like atoms of a non-metal or metalloid to those atoms.", "Electrons between the atoms, as in an electride, count as an atom's unless the density has a maximum there.", "The remaining notes are on the crystal's structure and ground state.", "r²SCAN can give a metal moments that are too large, or that the real one lacks, and can choose the wrong order."], "values": {"mean_charges_e": {"V": 1.3, "Pd": -0.35, "Cu": 0.22}, "mean_basin_volumes_Å3": {"V": 10.1, "Pd": 15.8, "Cu": 11.1}}, "structure": {"cell": {"a": 3.925, "c": 14.435}, "sites": [["V", "2a", 0, 0, 0], ["Pd", "2b", 0, 0, 0.5], ["Pd", "8g", 0, 0.5, 0.1303], ["Cu", "4e", 0, 0, 0.2505]], "relaxed_in": "r²SCAN", "starting_structure": "a guess, made by putting other elements into a known structure and scaling its cell"}, "ground_state": {"method": "r²SCAN", "program": "our DFT code", "energy_above_hull_meV_per_atom": 0, "magnetic_order": "antiferromagnetic"}, "run_times": {"this_property": ["Our DFT code, r²SCAN single point with Bader charges (16 atoms, 400 k-points, spin-polarised): 2.0 min on 16 vCPUs (Intel Xeon)."]}}